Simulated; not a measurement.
{"material": "amorphous Si₃₈Al₃₄Y₂₈ oxynitride with 31% N", "family": "silicate, aluminate and oxynitride glasses", "design": {"Al": 34, "Mg": 0, "Sr": 0, "La": 0, "Y": 28, "Sc": 0, "Ta": 0, "Ti": 0, "nitrogen": 31}, "nominal_atomic_percent": {"Si": 15.43, "Al": 13.8, "Y": 11.37, "O": 40.99, "N": 18.41}, "method": "One small cell of this glass, which a learned potential quenched from the melt. r²SCAN in the DFT code relaxed the atoms without spin, in a cell whose volume the potential had set, and HSE06 was run on the result. A gap lies between a cell's highest filled and lowest empty levels at Γ, so tail and defect states count. The formation energy is from the elements' crystals and O₂ and N₂ molecules, with no correction. The quench is many orders of magnitude faster than any real melt's, and the glass has no hydrogen or pores, so a deposited film may be denser or lighter. This composition may crystallise, unmix or lose nitrogen when it is really melted.", "check_against_measurements": "None of these values has been checked against measurements.", "atoms_in_the_cell": {"Al": 11, "N": 15, "O": 32, "Si": 13, "Y": 8}, "shows_crystalline_order": false, "formation_energy_ev_per_atom": -2.579, "r2scan_gap_ev": 3.523, "hse06_gap_ev": 4.423, "relaxation": {"converged": true, "steps": 10, "energy_change_ev": -0.097, "largest_force_left_ev_per_angstrom": 0.045}, "structure_from_the_learned_potential": {"cubic_cell_side_angstrom": 9.958, "positions_angstrom": {"Al": [[4.204, 6.487, 6.544], [0.162, 4.595, 4.275], [2.323, 3.222, 3.64], [5.163, 4.385, 0.293], [6.986, 5.586, 7.743], [0.244, 2.412, 5.868], [2.138, 4.835, 6.427], [5.661, 8.224, 8.505], [8.863, 9.657, 5.636], [2.851, 3.259, 9.166], [4.89, 3.505, 5.29]], "N": [[6.265, 6.97, 3.841], [6.754, 1.561, 9.118], [1.74, 4.238, 8.056], [3.616, 0.038, 0.437], [0.534, 0.647, 5.343], [5.402, 9.768, 4.737], [7.504, 0.073, 6.846], [1.55, 3.574, 5.266], [8.028, 5.957, 6.165], [4.085, 2.142, 8.531], [6.209, 4.477, 4.298], [6.061, 4.204, 8.58], [5.756, 2.201, 6.35], [4.334, 8.468, 2.608], [4.85, 9.608, 7.602]], "O": [[3.886, 7.511, 5.147], [0.054, 9.819, 2.418], [4.792, 7.598, 9.871], [1.988, 1.498, 3.049], [3.446, 4.657, 0.122], [0.702, 6.115, 5.274], [3.952, 4.799, 6.108], [9.837, 4.538, 9.745], [5.268, 2.761, 1.133], [7.878, 6.256, 9.097], [6.048, 5.317, 1.554], [4.046, 2.769, 3.92], [2.393, 7.57, 1.046], [2.236, 0.017, 8.184], [0.142, 7.794, 9.426], [2.605, 6.697, 7.287], [7.328, 8.72, 9.137], [1.359, 2.324, 9.689], [6.551, 0.712, 1.907], [9.203, 0.423, 9.216], [8.343, 7.42, 1.314], [1.308, 4.606, 2.889], [3.895, 5.505, 3.114], [8.064, 0.545, 4.266], [9.574, 2.684, 7.52], [8.804, 8.052, 4.638], [5.679, 6.819, 7.408], [8.617, 5.472, 3.527], [1.902, 8.9, 4.049], [9.902, 8.211, 6.763], [7.831, 2.907, 1.544], [9.05, 3.211, 4.731]], "Si": [[3.753, 0.48, 8.694], [7.356, 5.76, 4.599], [0.439, 3.369, 8.732], [7.797, 0.352, 8.492], [1.013, 0.29, 3.694], [6.677, 1.96, 0.828], [9.342, 7.025, 5.812], [5.47, 5.54, 3.084], [5.698, 2.598, 8.082], [5.022, 8.232, 4.137], [8.523, 7.633, 9.671], [3.87, 8.382, 0.99], [5.855, 0.413, 6.293]], "Y": [[2.047, 8.875, 6.339], [7.83, 8.925, 2.829], [1.754, 6.147, 9.343], [4.3, 0.888, 2.61], [1.045, 0.036, 0.23], [2.308, 6.874, 3.184], [7.381, 2.415, 3.747], [8.338, 5.085, 1.231]]}}, "structure_relaxed_by_dft": {"cubic_cell_side_angstrom": 9.958, "positions_angstrom": {"Al": [[4.232, 6.471, 6.533], [0.172, 4.621, 4.28], [2.332, 3.234, 3.668], [5.14, 4.392, 0.298], [7.006, 5.581, 7.728], [0.257, 2.428, 5.899], [2.281, 4.712, 6.525], [5.655, 8.217, 8.503], [8.82, 9.742, 5.596], [2.834, 3.23, 9.244], [4.936, 3.465, 5.276]], "N": [[6.259, 6.951, 3.842], [6.745, 1.571, 9.101], [1.755, 4.206, 8.126], [3.617, 0.017, 0.446], [0.521, 0.658, 5.345], [5.427, 9.758, 4.73], [7.51, 0.084, 6.843], [1.561, 3.613, 5.3], [8.048, 5.936, 6.13], [4.074, 2.146, 8.565], [6.208, 4.449, 4.274], [6.054, 4.218, 8.589], [5.737, 2.185, 6.376], [4.35, 8.461, 2.604], [4.859, 9.613, 7.615]], "O": [[3.888, 7.509, 5.151], [0.06, 9.823, 2.424], [4.769, 7.571, 9.852], [1.988, 1.514, 3.075], [3.421, 4.641, 0.181], [0.644, 6.235, 5.052], [4.05, 4.756, 6.146], [9.82, 4.517, 9.755], [5.266, 2.762, 1.129], [7.912, 6.281, 9.06], [6.023, 5.316, 1.558], [4.048, 2.754, 3.931], [2.396, 7.548, 1.068], [2.236, 0.002, 8.19], [0.14, 7.813, 9.483], [2.615, 6.595, 7.251], [7.316, 8.742, 9.126], [1.339, 2.304, 9.745], [6.58, 0.743, 1.89], [9.19, 0.435, 9.229], [8.287, 7.442, 1.306], [1.313, 4.582, 2.893], [3.877, 5.477, 3.141], [8.053, 0.611, 4.227], [9.579, 2.678, 7.548], [8.732, 8.135, 4.67], [5.711, 6.829, 7.388], [8.575, 5.421, 3.47], [1.912, 8.918, 4.042], [9.951, 8.119, 6.791], [7.838, 2.943, 1.458], [9.078, 3.233, 4.758]], "Si": [[3.748, 0.476, 8.705], [7.347, 5.73, 4.579], [0.439, 3.342, 8.765], [7.795, 0.376, 8.483], [1.019, 0.298, 3.7], [6.673, 1.975, 0.802], [9.335, 7.053, 5.756], [5.451, 5.536, 3.09], [5.679, 2.604, 8.088], [5.029, 8.228, 4.138], [8.508, 7.663, 9.673], [3.864, 8.363, 0.989], [5.858, 0.411, 6.296]], "Y": [[2.013, 8.867, 6.328], [7.781, 8.971, 2.825], [1.74, 6.14, 9.335], [4.308, 0.893, 2.6], [1.036, 0.011, 0.248], [2.286, 6.862, 3.211], [7.469, 2.479, 3.655], [8.296, 5.11, 1.186]]}}, "run_times": ["a learned potential's quench at 7 K/ps in LAMMPS, 4 melts to a run, 4 runs (399 atoms): 2,455 to 4,238 s each on 4 vCPUs (AMD EPYC).", "a learned potential's quench of 6 small cells in LAMMPS (79 atoms): 306 s on 4 vCPUs (AMD EPYC).", "r²SCAN relaxation, 6 runs (79 to 81 atoms): 22 to 83 s each on 16 vCPUs (Intel Xeon).", "r²SCAN single point, 6 runs (79 to 81 atoms): 6 to 13 s each on 16 vCPUs (Intel Xeon).", "HSE06 single point, 6 runs (79 to 81 atoms): 18 to 31 s each on 16 vCPUs (Intel Xeon)."]}